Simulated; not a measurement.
{"formula": "Fr2Rb3H5", "space_group": "C2/m", "property": "effective masses", "method": {"name": "r²SCAN+rVV10 without spin–orbit coupling or phonons, as the bare bands' conductivity masses, averaged over each edge's carriers at 300 K", "program": "The DFT code and BoltzTraP2 26.3.1", "known_error": "In our tests against HSE06 with spin–orbit coupling, r²SCAN's mean masses were 8% off for the electrons of 12 semiconductors and 13% off for the holes of nine, which were mostly too light."}, "notes": ["A carrier's mass is the harmonic mean over directions.", "The distance to the next band is the least at one k-point, among the states within 0.1 eV of the edge.", "Spin–orbit coupling on its heavy atoms can change the masses markedly.", "Coordinates of k are in the reciprocal axes of the conventional cell.", "The remaining notes are on the crystal's structure and ground state.", "Nearly all the compounds of Fr from which the hull is built are copies of like elements' compounds, so a missing competing phase is likelier than usual.", "The gap in r²SCAN+rVV10 is typically 20 to 30% too narrow, by our tests."], "values": {"electron_mass_mₑ": 0.49, "electron_masses_by_direction_mₑ": {"along [10−1]": 0.47, "along b": 0.49, "at 22° from the normal to the ab plane": 0.51}, "electron_density_of_states_mass_mₑ": 0.7, "effective_density_of_conduction_states_at_300_K_per_cm3": 1.5e+19, "conduction_bottom_at": "zone-boundary point k = (0, 0, 0.5)", "distance_to_the_next_conduction_band_eV": 0.74, "hole_mass_mₑ": 1.2, "hole_masses_by_direction_mₑ": {"at 12° from the normal to the ab plane": 0.7, "at 12° from a": 1.3, "along b": 2.5}, "hole_density_of_states_mass_mₑ": 1.4, "effective_density_of_valence_states_at_300_K_per_cm3": 4.4e+19, "valence_top_at": "zone-boundary point k = (1, 0, −0.5)", "distance_to_the_next_valence_band_eV": 0.3}, "structure": {"cell": {"a": 15.228, "b": 4.318, "c": 10.945, "beta": 125.67}, "sites": [["Fr", "4i", 0.1749, 0, 0.7701], ["Rb", "2a", 0, 0, 0], ["Rb", "4i", 0.3875, 0, 0.6236], ["H", "2d", 0, 0.5, 0.5], ["H", "4i", 0.1979, 0, 0.3105], ["H", "4i", 0.408, 0, 0.0858]], "relaxed_in": "r²SCAN+rVV10", "starting_structure": "a guess, made by putting other elements into another crystal's structure, with its cell estimated from like compounds, by learned potentials and a fit to DFT's volumes"}, "ground_state": {"method": "r²SCAN+rVV10", "program": "dft", "energy_above_hull_meV_per_atom": 21, "magnetic_order": "none"}, "notes_on_the_results": {"notes": ["The conduction band comes within 0.02 eV of its bottom at the zone-boundary point k = (1, 0, −0.5) too."]}, "run_times": {"this_property": ["r²SCAN+rVV10 single point with band energies, 5 runs (10 atoms, 36 k-points): from 5 s (bands at 58 k-points) to 32 s (bands at 260 k-points) on 16 vCPUs, summing to 87 s.", "BoltzTraP2, band interpolation and Boltzmann transport (10 atoms, 4 bands, 551 irreducible k-points): 7 s on 4 vCPUs (AMD EPYC).", "Together these used 24 vCPU-minutes."]}}